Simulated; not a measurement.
{"formula": "La2In3Sn3", "space_group": "Pmmm", "property": "plasma frequency and Fermi velocity", "method": {"name": "r²SCAN", "program": "The DFT code and BoltzTraP2 26.3.1", "known_error": "In our tests on 28 metals, its plasma frequencies missed the measured ones by 13% in the median and were mostly too high, most of all in the magnets Fe and FeSn, at 1.7 and 2.6 times the measured."}, "notes": ["BoltzTraP2 interpolated the bands from 2842 irreducible k-points. The sums over the Fermi surface are at 300 K, without spin–orbit coupling. The plasma frequency is Drude's, unscreened. All electrons are taken to have one mean free path λ, which isn't calculated. Correlations that make electrons heavier are left out."], "structure": {"cell": {"a": 4.684, "b": 4.805, "c": 9.726}, "sites": [["La", "2q", 0, 0, 0.255], ["In", "1b", 0.5, 0, 0], ["In", "1e", 0, 0.5, 0], ["In", "1g", 0, 0.5, 0.5], ["Sn", "1d", 0.5, 0, 0.5], ["Sn", "2t", 0.5, 0.5, 0.2459]], "relaxed_in": "r²SCAN", "starting_structure": "a guess, made by putting other elements into a structure that a learned potential had relaxed, and scaling its cell"}, "values": {"plasma_frequency_eV": 5.43, "rms_fermi_velocity_1e5_m_per_s": 8.38, "resistivity_times_mean_free_path_1e-16_ohm_m2": 15.1, "lowest_plasma_frequency_eV": 5.28, "highest_plasma_frequency_eV": 5.55, "resistivity_times_mean_free_path_along_best_axis_1e-16_ohm_m2": 14.3, "resistivity_times_mean_free_path_along_worst_axis_1e-16_ohm_m2": 16.2}, "ground_state": {"method": "r²SCAN", "program": "dft", "energy_above_hull_meV_per_atom": 0, "magnetic_order": "none"}, "notes_on_the_results": {"notes": ["The plasma frequency is 5.55 eV along a, 5.47 along b and 5.28 along c, with a root mean square of 5.43. On their own k-mesh, these sums have 0.44 states per eV and atom at the Fermi level.", "The resistivity times λ is 14.3 × 10⁻¹⁶ Ω m² along a, 14.8 along b and 16.2 along c, with a harmonic mean of 15.1."]}, "run_times": {"this_property": ["r²SCAN single point with band energies (8 atoms, 196 k-points, bands at 69 k-points): 24 s on 4 vCPUs (AMD EPYC).", "r²SCAN single point with band energies, 9 runs (8 atoms, 196 k-points): from 10 s (bands at 180 k-points) to 41 s (bands at 1,421 k-points) on 16 vCPUs (AMD EPYC), summing to 3.2 min.", "BoltzTraP2, band interpolation and Boltzmann transport, 5 runs (8 atoms, 6 bands): from 8 s (69 irreducible k-points) to 68 s (2,842 irreducible k-points) on 4 vCPUs (AMD EPYC), summing to 1.9 min.", "Together these used 61 vCPU-minutes."]}}